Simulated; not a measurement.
{"series": "Wet etching by HF₂⁻, with no further water molecules: M(OH)₃–OM(OH)₃", "what_changes": "the element M", "about": "These values are gathered from the members' own records, and the series may have further members that aren't given here. A pair of members is compared in the methods that have both. The methods disagree on it if two put it in opposite orders, each by more than any stated margin, and it's otherwise too close to tell if one is within that margin. Signs are counted likewise. A percentage is null where the mean size is within the margin. Agreement between methods doesn't show that they're right.", "quantities": [{"quantity": "the free-energy barrier at 25 °C, in kJ/mol, as the largest rise from the separate reactants, their complex or an intermediate", "methods_and_checks": ["Each cluster is a free molecule, whose name gives the bond that breaks after a dash, or as atoms 1 and 2 of its SMILES, and one step's rate isn't a film's etch rate. The functionals' values are def2-TZVPD single points by PySCF 2.15.1, in SMD water unless another continuum is named, on B3LYP-D4's structures, which a learned potential proposed, and with B3LYP-D4's vibrations. Any CCSD(T) is Psi4 1.11's DLPNO, with MP2's correction to the basis limit and ωB97M-V's solvation. The separate reactants are the cluster alone, and the etchant with its waters, each at 1 mol/L but for water, which is pure. Every method's barrier is along the path whose top is the lowest found by ωB97M-V, though it may start from a minimum beside that path, and every method's highest free energy is on that same path, which needn't be the lowest by the other methods. These calculations missed their check against measurements. ωB97M-V's barriers are 13 kJ/mol (17%) off on average for molecules in water, and order 49 of 53 clearly different pairs rightly, but its differences are about as far off as the measured ones are large. Against films' etch rates it's 27 kJ/mol (30%) off for Si, Ge and their compounds, and 44 (54%) too low for metals' oxides. It orders only 24 of 35 clear pairs of films rightly, and wrongly makes nitride faster than silica in dilute HF, and Ge slower than Si in H₂O₂.", "The continuum alone hydrates a small ion too weakly, so with few waters the separate reactants lie too high, by tens of kJ/mol where there are none, and the levels above them are too low. The barrier can still be much higher, with so little water to carry a proton or hydrate the group that leaves.", {"for": ["Sn(OH)₃–OSn(OH)₃", "Ti(OH)₃–OTi(OH)₃", "Zr(OH)₃–OZr(OH)₃", "Hf(OH)₃–OHf(OH)₃"], "about": "A metal starts with at most four neighbours here, fewer than it has in many solids, and so may react far more easily than its film. Its levels include its uptake of water, which is taken to be fast, so they aren't like for like with a nonmetal's. It can take up only the case's own few waters, which it shares with any second metal, so it may still have too few."}], "members": [{"member": "Si(OH)₃–OSi(OH)₃", "note": "Associative.", "ωB97M-V": 43.9, "PBE0-D3(BJ)": 47.6, "r²SCAN-D4": 46.0, "LC-ωPBE-D3(BJ)": 45.7, "CCSD(T)": 40.9, "ωB97M-V in C-PCM": 43.7}, {"member": "Ge(OH)₃–OGe(OH)₃", "note": "Associative. Its record lists a doubt.", "ωB97M-V": 32.9, "PBE0-D3(BJ)": 35.3, "r²SCAN-D4": 33.2, "LC-ωPBE-D3(BJ)": 33.8, "ωB97M-V in C-PCM": 34.1}, {"member": "Sn(OH)₃–OSn(OH)₃", "note": "Binding first.", "ωB97M-V": 52.7, "PBE0-D3(BJ)": 44.6, "r²SCAN-D4": 42.1, "LC-ωPBE-D3(BJ)": 49.2, "ωB97M-V in C-PCM": 49.9}, {"member": "Ti(OH)₃–OTi(OH)₃", "note": "Binding first.", "ωB97M-V": 44.4, "PBE0-D3(BJ)": 51.8, "r²SCAN-D4": 48.9, "LC-ωPBE-D3(BJ)": 43.7, "ωB97M-V in C-PCM": 51.8}, {"member": "Zr(OH)₃–OZr(OH)₃", "note": "Binding first.", "ωB97M-V": 68.3, "PBE0-D3(BJ)": 64.7, "r²SCAN-D4": 61.5, "LC-ωPBE-D3(BJ)": 66.2, "ωB97M-V in C-PCM": 76.2}, {"member": "Hf(OH)₃–OHf(OH)₃", "note": "Binding first. Its record lists a doubt.", "ωB97M-V": 58.3, "PBE0-D3(BJ)": 56.6, "r²SCAN-D4": 56.0, "LC-ωPBE-D3(BJ)": 60.2, "ωB97M-V in C-PCM": 76.9}], "agreement": {"margin": 4.0, "all methods": {"on_each_member's_sign": {"agree": 6, "disagree": 0}, "on_each_pair's_order": {"agree": 11, "disagree": 1, "too_close_to_tell": 3}}, "PBE0-D3(BJ) against ωB97M-V": {"on_each_member's_sign": {"agree": 6, "disagree": 0}, "on_each_pair's_order": {"agree": 12, "disagree": 1, "too_close_to_tell": 2}, "mean_difference": 0.0167, "mean_absolute_difference_as_percent_of_the_mean_size": 9.0, "mean_absolute_difference_in_changes_between_members_as_percent_of_their_mean_size": 45.3}, "r²SCAN-D4 against ωB97M-V": {"on_each_member's_sign": {"agree": 6, "disagree": 0}, "on_each_pair's_order": {"agree": 12, "disagree": 1, "too_close_to_tell": 2}, "mean_difference": -2.13, "mean_absolute_difference_as_percent_of_the_mean_size": 8.9, "mean_absolute_difference_in_changes_between_members_as_percent_of_their_mean_size": 45.9}, "LC-ωPBE-D3(BJ) against ωB97M-V": {"on_each_member's_sign": {"agree": 6, "disagree": 0}, "on_each_pair's_order": {"agree": 13, "disagree": 0, "too_close_to_tell": 2}, "mean_difference": -0.283, "mean_absolute_difference_as_percent_of_the_mean_size": 3.6, "mean_absolute_difference_in_changes_between_members_as_percent_of_their_mean_size": 17.6}, "ωB97M-V in C-PCM against ωB97M-V": {"on_each_member's_sign": {"agree": 6, "disagree": 0}, "on_each_pair's_order": {"agree": 12, "disagree": 0, "too_close_to_tell": 3}, "mean_difference": 5.35, "mean_absolute_difference_as_percent_of_the_mean_size": 12.7, "mean_absolute_difference_in_changes_between_members_as_percent_of_their_mean_size": 60.2}}}, {"quantity": "the path's highest free energy above the separate reactants at 25 °C, in kJ/mol", "methods_and_checks": ["Each cluster is a free molecule, whose name gives the bond that breaks after a dash, or as atoms 1 and 2 of its SMILES, and one step's rate isn't a film's etch rate. The functionals' values are def2-TZVPD single points by PySCF 2.15.1, in SMD water unless another continuum is named, on B3LYP-D4's structures, which a learned potential proposed, and with B3LYP-D4's vibrations. Any CCSD(T) is Psi4 1.11's DLPNO, with MP2's correction to the basis limit and ωB97M-V's solvation. The separate reactants are the cluster alone, and the etchant with its waters, each at 1 mol/L but for water, which is pure. Every method's barrier is along the path whose top is the lowest found by ωB97M-V, though it may start from a minimum beside that path, and every method's highest free energy is on that same path, which needn't be the lowest by the other methods. These calculations missed their check against measurements. ωB97M-V's barriers are 13 kJ/mol (17%) off on average for molecules in water, and order 49 of 53 clearly different pairs rightly, but its differences are about as far off as the measured ones are large. Against films' etch rates it's 27 kJ/mol (30%) off for Si, Ge and their compounds, and 44 (54%) too low for metals' oxides. It orders only 24 of 35 clear pairs of films rightly, and wrongly makes nitride faster than silica in dilute HF, and Ge slower than Si in H₂O₂.", "The continuum alone hydrates a small ion too weakly, so with few waters the separate reactants lie too high, by tens of kJ/mol where there are none, and the levels above them are too low. The barrier can still be much higher, with so little water to carry a proton or hydrate the group that leaves.", {"for": ["Sn(OH)₃–OSn(OH)₃", "Ti(OH)₃–OTi(OH)₃", "Zr(OH)₃–OZr(OH)₃", "Hf(OH)₃–OHf(OH)₃"], "about": "A metal starts with at most four neighbours here, fewer than it has in many solids, and so may react far more easily than its film. Its levels include its uptake of water, which is taken to be fast, so they aren't like for like with a nonmetal's. It can take up only the case's own few waters, which it shares with any second metal, so it may still have too few."}], "members": [{"member": "Si(OH)₃–OSi(OH)₃", "ωB97M-V": 23.3, "PBE0-D3(BJ)": 27.9, "r²SCAN-D4": 16.1, "LC-ωPBE-D3(BJ)": 34.2, "CCSD(T)": 22.8, "ωB97M-V in C-PCM": 25.2}, {"member": "Ge(OH)₃–OGe(OH)₃", "ωB97M-V": 13.2, "PBE0-D3(BJ)": 16.4, "r²SCAN-D4": 4.1, "LC-ωPBE-D3(BJ)": 22.6, "ωB97M-V in C-PCM": 9.8}, {"member": "Sn(OH)₃–OSn(OH)₃", "ωB97M-V": -9.4, "PBE0-D3(BJ)": -6.2, "r²SCAN-D4": -17.5, "LC-ωPBE-D3(BJ)": -1.7, "ωB97M-V in C-PCM": -14.6}, {"member": "Ti(OH)₃–OTi(OH)₃", "ωB97M-V": -2.9, "PBE0-D3(BJ)": 1.4, "r²SCAN-D4": -12.0, "LC-ωPBE-D3(BJ)": 6.2, "ωB97M-V in C-PCM": -5.9}, {"member": "Zr(OH)₃–OZr(OH)₃", "ωB97M-V": 4.7, "PBE0-D3(BJ)": 6.6, "r²SCAN-D4": -3.4, "LC-ωPBE-D3(BJ)": 11.9, "ωB97M-V in C-PCM": -1.8}, {"member": "Hf(OH)₃–OHf(OH)₃", "ωB97M-V": 4.2, "PBE0-D3(BJ)": 5.1, "r²SCAN-D4": -5.0, "LC-ωPBE-D3(BJ)": 11.6, "ωB97M-V in C-PCM": 8.5}], "agreement": {"margin": 4.0, "all methods": {"on_each_member's_sign": {"agree": 2, "disagree": 2, "too_close_to_tell": 2}, "on_each_pair's_order": {"agree": 12, "disagree": 0, "too_close_to_tell": 3}}, "PBE0-D3(BJ) against ωB97M-V": {"on_each_member's_sign": {"agree": 5, "disagree": 0, "too_close_to_tell": 1}, "on_each_pair's_order": {"agree": 13, "disagree": 0, "too_close_to_tell": 2}, "mean_difference": 3.02, "mean_absolute_difference_as_percent_of_the_mean_size": 31.4, "mean_absolute_difference_in_changes_between_members_as_percent_of_their_mean_size": 12.1}, "r²SCAN-D4 against ωB97M-V": {"on_each_member's_sign": {"agree": 3, "disagree": 1, "too_close_to_tell": 2}, "on_each_pair's_order": {"agree": 14, "disagree": 0, "too_close_to_tell": 1}, "mean_difference": -8.47, "mean_absolute_difference_as_percent_of_the_mean_size": 88.0, "mean_absolute_difference_in_changes_between_members_as_percent_of_their_mean_size": 6.6}, "LC-ωPBE-D3(BJ) against ωB97M-V": {"on_each_member's_sign": {"agree": 4, "disagree": 0, "too_close_to_tell": 2}, "on_each_pair's_order": {"agree": 14, "disagree": 0, "too_close_to_tell": 1}, "mean_difference": 8.62, "mean_absolute_difference_as_percent_of_the_mean_size": 89.6, "mean_absolute_difference_in_changes_between_members_as_percent_of_their_mean_size": 12.2}, "ωB97M-V in C-PCM against ωB97M-V": {"on_each_member's_sign": {"agree": 4, "disagree": 0, "too_close_to_tell": 2}, "on_each_pair's_order": {"agree": 13, "disagree": 0, "too_close_to_tell": 2}, "mean_difference": -1.98, "mean_absolute_difference_as_percent_of_the_mean_size": 42.1, "mean_absolute_difference_in_changes_between_members_as_percent_of_their_mean_size": 35.7}}}]}